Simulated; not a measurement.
{"material": "P4₂/mnm ZnSb₂O₆(100) on P4₁2₁2 TeO₂(101)", "family": "junctions of semiconductors and insulators", "design": {"substrate": "TeO2", "film": "ZnSb2O6", "fit": 1}, "method": "One abrupt interface between two stoichiometric slabs in vacuum, at 0 K, with the film strained to the substrate. Indices are on the axes of each space group's standard setting. Each crystal was relaxed beforehand in r²SCAN+rVV10 in VASP. The learned potential PET-MAD ranked its faces and endings, and with D3 chose the arrangement, and but for magnetic metals and some other magnets set the film's thinning and inner displacements and each slab's far face, which DFT holds as they are. r²SCAN+rVV10 in our DFT code (PAW, 480 eV, dipole correction) relaxed up to 6 Å on each side of the interface, and the same atoms of each slab alone, for up to three pairs of endings. The values are those of the pair with the highest work of separation less the cost of its two cuts, which is the potential's less what the bare slabs gain in DFT. Band edges are those of the unstrained bulk crystals in HSE06, plus any spin–orbit shift from r²SCAN in VASP, lined up by the atoms' potentials in each slab's middle, and followed to the interface along any field there.", "check_against_measurements": {"summary": "The valence offsets were compared with published measurements on 103 pairs, whatever face was measured, and the conduction offsets on 40, many of them derived from measured gaps. They were 0.91 and 0.93 eV off (root mean square). Half of the valence offsets were within 0.38 eV, but 19 missed by over 1 eV, and the worst by 3.9 eV. Sorted afterwards, those with a face that is said to be made neutral by a partly filled plane, or with a warning of a field, did no better than predicting no change, and those with a gap of over 6 eV were about 1.2 eV off. The work and the dipole are unchecked. About a fifth of the library was added after this comparison: most of its magnets, ordered alloys and semimetals, every crystal of over 24 atoms, and those with Pr, Nd or a noble gas.", "properties": {"valence offset": {"bar": "missed, with a mean error in a change of 0.92 eV, against a bar of 0.35 and 1.76 for predicting no change", "least_change_taken_as_resolved": "0.95 eV"}, "conduction offset": {"bar": "missed, with a mean error in a change of 0.70 eV, against a bar of 0.35 and 1.42 for predicting no change", "least_change_taken_as_resolved": "0.95 eV"}}}, "warnings": ["Nothing tests how far the two crystals would react in time, or whether this interface could be grown. Other faces, endings or oxygen contents can give very different values."], "caution": "Some of these results are doubtful; see the notes after them.", "substrate": {"formula": "TeO2", "space_group": "P4_12_12", "lattice_lengths_A": [4.776, 4.776, 7.6], "face": "(101)", "cells_in_the_ending": 1, "outer_planes_before_relaxing": "TeO₂, TeO at 0.9 Å, O at 1.2 Å, TeO at 1.7 Å", "on_the_relaxed_bare_face": "each element's outermost atom lies at a depth of 0.0 Å for O and 0.1 Å for Te", "hse06_gap_eV": 4.13, "r2scan_rvv10_gap_without_spin_orbit_coupling_eV": 3.46, "spin_orbit_coupling_included": true, "bare_ionisation_energy_eV": 7.07, "bare_electron_affinity_eV": 2.94}, "film": {"formula": "ZnSb2O6", "space_group": "P4_2/mnm", "lattice_lengths_A": [4.668, 4.668, 9.299], "face": "(100)", "cells_in_the_ending": 1, "outer_planes_before_relaxing": "O₃, ZnSb₂ at 0.9 Å, O₃ at 1.8 Å, O₃ at 2.3 Å", "on_the_relaxed_bare_face": "each element's outermost atom lies at a depth of 0.0 Å for O, 0.9 Å for Zn and 1.2 Å for Sb", "note": "The lattice lengths are the unstrained crystal's, and the bare levels the strained film's.", "hse06_gap_eV": 2.81, "r2scan_rvv10_gap_without_spin_orbit_coupling_eV": 1.65, "spin_orbit_coupling_included": true, "bare_ionisation_energy_eV": 9.68, "bare_electron_affinity_eV": 6.86}, "fit": "1 cell of ZnSb₂O₆(100) on 1 of TeO₂(101), with [010] along [010], in 42.9 Å² and 132 atoms; the film is strained by +2.3% and −3.5% in the plane and +0.5% along its normal", "values": {"valence_offset_eV": -1.82, "conduction_offset_eV": -3.14, "work_of_separation_J_per_m2": 0.75, "shortest_distance_across_A": 1.98, "interface_dipole_eV": 0.79, "alignment": "staggered (type II), with the lower conduction edge in ZnSb₂O₆ and the higher valence edge in TeO₂"}, "standard_errors": {}, "definitions": {"valence_offset_eV": "The film's valence edge less the substrate's.", "conduction_offset_eV": "The film's conduction edge less the substrate's.", "work_of_separation_J_per_m2": "The energy to part the interface into two relaxed slabs, with the film still strained.", "shortest_distance_across_A": "The shortest distance between an atom of the substrate and one of the film.", "interface_dipole_eV": "How far joining raises the film's levels against the substrate's, from where a common vacuum level puts them."}, "search": ["the learned potential PET-MAD, with D3's dispersion, relaxed 32 placings, and has a work of separation of 0.84 J/m² for this one", "TeO₂ ends, before relaxing and in one cell of its face, in TeO₂, TeO at 0.9 Å, O at 1.2 Å, TeO at 1.7 Å", "ZnSb₂O₆ ends, before relaxing and in one cell of its face, in O₃, ZnSb₂ at 0.9 Å, O₃ at 1.8 Å, O₃ at 2.3 Å"], "other_endings": [], "bonding": "shortest distance across 1.98 Å (Sb–O, the film's atom first); contacts within 1.17 times their covalent radii and 0.7 Å of both atoms' shortest: Sb–O 2.3 per nm² at 1.98 Å", "structure": {"cell_A": [[4.776, 0.0, 0.0], [0.0, 8.976, 0.0], [0.0, 0.0, 53.76]], "symbols": "Te O O O Te O O Te O O O Te Te O O O Te O O Te O O O Te Te O O O Te O O Te O O O Te Te O O O Te O O Te O O O Te Te O O O Te O O Te O O O Te O O O Zn Sb Sb O O O O O O Zn Sb Sb O O O O O O Zn Sb Sb O O O O O O Zn Sb Sb O O O O O O Zn Sb Sb O O O O O O Zn Sb Sb O O O O O O Zn Sb Sb O O O O O O Zn Sb Sb O O O", "substrate_atoms": 60, "positions_from_the_learned_potential_A": [[4.73, 7.47, 7.51], [0.72, 5.41, 7.65], [3.87, 0.23, 7.41], [4.03, 2.97, 7.91], [2.68, 1.7, 8.24], [3.37, 6.71, 8.59], [1.03, 8.15, 9.0], [0.17, 4.39, 9.14], [1.56, 3.12, 9.39], [1.62, 5.57, 10.28], [3.11, 1.05, 9.98], [2.27, 7.32, 10.27], [4.69, 1.4, 11.42], [0.66, 7.74, 11.58], [4.13, 3.18, 11.63], [3.63, 5.8, 12.14], [2.5, 4.29, 12.44], [3.54, 0.51, 12.65], [1.16, 1.86, 13.07], [0.11, 7.05, 13.27], [1.23, 5.57, 13.56], [1.73, 8.14, 14.08], [3.04, 3.69, 14.15], [2.28, 0.96, 14.28], [4.67, 3.95, 15.48], [0.66, 1.22, 15.61], [4.12, 5.74, 15.68], [3.62, 8.32, 16.2], [2.5, 6.83, 16.49], [3.54, 3.05, 16.69], [1.16, 4.4, 17.11], [0.11, 0.62, 17.31], [1.23, 8.11, 17.6], [1.73, 1.71, 18.12], [3.04, 6.23, 18.19], [2.28, 3.5, 18.32], [4.67, 6.49, 19.52], [0.66, 3.76, 19.66], [4.12, 8.29, 19.72], [3.62, 1.88, 20.24], [2.5, 0.4, 20.53], [3.54, 5.59, 20.73], [1.16, 6.94, 21.15], [0.12, 3.19, 21.41], [1.2, 1.64, 21.64], [1.76, 4.2, 22.15], [3.06, 8.78, 22.24], [2.24, 6.01, 22.42], [4.71, 0.21, 23.47], [0.65, 6.26, 23.68], [4.14, 1.95, 23.73], [3.49, 4.6, 24.45], [2.77, 3.16, 25.39], [3.63, 8.24, 24.78], [1.19, 0.56, 25.18], [0.22, 5.76, 25.5], [1.03, 4.01, 25.42], [2.01, 6.71, 26.01], [3.3, 3.79, 27.12], [2.34, 8.54, 26.25], [2.89, 0.6, 46.35], [2.89, 3.82, 46.35], [3.11, 6.7, 46.17], [2.43, 2.21, 45.41], [2.38, 5.17, 45.16], [2.38, 8.23, 45.16], [1.27, 6.7, 44.45], [1.22, 3.77, 44.34], [1.22, 0.65, 44.34], [3.7, 8.21, 43.73], [3.7, 5.19, 43.73], [3.75, 2.21, 43.75], [4.75, 6.7, 42.8], [4.7, 0.7, 42.86], [4.7, 3.72, 42.86], [0.83, 2.21, 41.96], [0.9, 5.15, 41.91], [0.9, 8.25, 41.91], [3.27, 0.68, 41.44], [3.28, 3.74, 41.44], [3.21, 6.7, 41.4], [2.33, 2.21, 40.49], [2.33, 5.18, 40.49], [2.33, 8.22, 40.49], [1.44, 6.7, 39.58], [1.38, 3.74, 39.53], [1.39, 0.67, 39.53], [3.77, 8.23, 39.11], [3.77, 5.16, 39.11], [3.83, 2.21, 39.06], [4.72, 6.7, 38.15], [4.71, 0.69, 38.15], [4.71, 3.73, 38.15], [0.82, 2.21, 37.24], [0.88, 5.16, 37.19], [0.88, 8.23, 37.19], [3.27, 0.68, 36.76], [3.27, 3.74, 36.76], [3.21, 6.7, 36.71], [2.33, 2.21, 35.8], [2.33, 5.18, 35.8], [2.33, 8.22, 35.8], [1.44, 6.7, 34.89], [1.38, 3.74, 34.84], [1.39, 0.67, 34.84], [3.77, 8.23, 34.42], [3.77, 5.16, 34.42], [3.83, 2.21, 34.37], [4.72, 6.7, 33.46], [4.71, 0.69, 33.46], [4.71, 3.73, 33.46], [0.82, 2.2, 32.53], [0.88, 5.16, 32.48], [0.89, 8.23, 32.5], [3.32, 0.67, 32.01], [3.27, 3.75, 32.03], [3.25, 6.65, 31.96], [2.32, 2.24, 31.13], [2.27, 5.14, 31.06], [2.35, 8.19, 31.16], [1.4, 6.73, 30.22], [1.27, 3.73, 30.11], [1.38, 0.66, 30.22], [3.63, 8.27, 29.58], [3.62, 5.14, 29.6], [3.68, 2.21, 29.52], [4.74, 6.7, 28.86], [0.03, 0.73, 28.88], [4.65, 3.76, 28.6], [0.77, 2.16, 27.78], [0.69, 5.28, 27.77], [0.54, 8.31, 27.66]], "relaxed_positions_A": [[4.73, 7.47, 7.51], [0.72, 5.41, 7.65], [3.87, 0.23, 7.41], [4.03, 2.97, 7.91], [2.68, 1.7, 8.24], [3.37, 6.71, 8.59], [1.03, 8.15, 9.0], [0.17, 4.39, 9.14], [1.56, 3.12, 9.39], [1.62, 5.57, 10.28], [3.11, 1.05, 9.98], [2.27, 7.32, 10.27], [4.69, 1.4, 11.42], [0.66, 7.74, 11.58], [4.13, 3.18, 11.63], [3.63, 5.8, 12.14], [2.5, 4.29, 12.44], [3.54, 0.51, 12.65], [1.16, 1.86, 13.07], [0.11, 7.05, 13.27], [1.23, 5.57, 13.56], [1.73, 8.14, 14.08], [3.04, 3.69, 14.15], [2.28, 0.96, 14.28], [4.67, 3.95, 15.48], [0.66, 1.22, 15.61], [4.12, 5.74, 15.68], [3.62, 8.32, 16.2], [2.5, 6.83, 16.49], [3.54, 3.05, 16.69], [1.16, 4.4, 17.11], [0.11, 0.62, 17.31], [1.23, 8.11, 17.6], [1.73, 1.71, 18.12], [3.04, 6.23, 18.19], [2.28, 3.5, 18.32], [4.67, 6.49, 19.52], [0.66, 3.76, 19.66], [4.12, 8.29, 19.72], [3.62, 1.88, 20.24], [2.5, 0.4, 20.53], [3.54, 5.59, 20.73], [1.16, 6.94, 21.15], [0.12, 3.19, 21.39], [1.19, 1.64, 21.66], [1.75, 4.21, 22.16], [3.06, 8.8, 22.25], [2.27, 6.0, 22.37], [4.7, 0.2, 23.45], [0.65, 6.26, 23.68], [4.14, 1.92, 23.79], [3.52, 4.58, 24.48], [2.78, 3.13, 25.41], [3.65, 8.2, 24.77], [1.2, 0.5, 25.19], [0.24, 5.75, 25.45], [1.06, 4.0, 25.45], [2.03, 6.68, 26.05], [3.32, 3.7, 27.15], [2.38, 8.5, 26.22], [2.87, 0.57, 46.37], [2.87, 3.79, 46.36], [3.09, 6.67, 46.18], [2.41, 2.18, 45.43], [2.36, 5.14, 45.18], [2.36, 8.2, 45.18], [1.25, 6.67, 44.47], [1.2, 3.74, 44.36], [1.2, 0.62, 44.36], [3.68, 8.18, 43.75], [3.68, 5.16, 43.74], [3.73, 2.18, 43.76], [4.73, 6.67, 42.82], [4.67, 0.67, 42.87], [4.68, 3.69, 42.87], [0.81, 2.18, 41.98], [0.88, 5.12, 41.93], [0.88, 8.22, 41.93], [3.25, 0.65, 41.46], [3.26, 3.72, 41.46], [3.19, 6.67, 41.42], [2.31, 2.18, 40.51], [2.31, 5.15, 40.51], [2.31, 8.19, 40.51], [1.42, 6.67, 39.6], [1.36, 3.72, 39.55], [1.37, 0.65, 39.55], [3.75, 8.21, 39.12], [3.75, 5.14, 39.12], [3.81, 2.18, 39.07], [4.69, 6.67, 38.17], [4.69, 0.66, 38.17], [4.69, 3.7, 38.17], [0.8, 2.18, 37.26], [0.86, 5.14, 37.21], [0.86, 8.21, 37.21], [3.25, 0.65, 36.78], [3.25, 3.72, 36.78], [3.19, 6.67, 36.73], [2.31, 2.18, 35.82], [2.31, 5.15, 35.82], [2.31, 8.19, 35.82], [1.42, 6.67, 34.91], [1.36, 3.72, 34.86], [1.37, 0.65, 34.86], [3.75, 8.21, 34.43], [3.75, 5.14, 34.43], [3.81, 2.18, 34.38], [4.69, 6.67, 33.48], [4.69, 0.66, 33.48], [4.69, 3.7, 33.48], [0.81, 2.18, 32.58], [0.87, 5.13, 32.53], [0.88, 8.21, 32.55], [3.29, 0.63, 32.06], [3.25, 3.72, 32.07], [3.21, 6.62, 32.0], [2.31, 2.2, 31.13], [2.26, 5.1, 31.08], [2.33, 8.15, 31.19], [1.36, 6.7, 30.28], [1.24, 3.69, 30.19], [1.34, 0.62, 30.28], [3.61, 8.23, 29.64], [3.6, 5.1, 29.64], [3.68, 2.17, 29.56], [4.74, 6.67, 28.85], [0.01, 0.69, 28.9], [4.65, 3.72, 28.63], [0.8, 2.12, 27.86], [0.73, 5.22, 27.86], [0.53, 8.27, 27.71]], "largest_force_eV_per_A": 0.051}, "notes_on_the_results": {"warnings": ["The joined cell has rearranged, moving an atom of O in TeO₂ by 1.6 Å, and another search could end elsewhere."]}, "run_times": ["structure search with the learned potential PET-MAD and D3 (132 atoms): 363 s on 16 vCPUs (AMD EPYC).", "r²SCAN+rVV10 potentials and edges of a bulk crystal in our DFT code, 2 runs (12 to 18 atoms): 5 to 7 s each on 16 vCPUs (AMD EPYC).", "HSE06 band edges of a bulk crystal in our DFT code, 2 runs (12 to 18 atoms): 8 to 10 s each on 16 vCPUs (AMD EPYC).", "r²SCAN+rVV10 relaxation of a slab in our DFT code, 3 runs (60 to 132 atoms): 52 to 456 s each on 16 vCPUs (AMD EPYC).", "r²SCAN+rVV10 single point of a slab in our DFT code, 3 runs (60 to 132 atoms): 57 to 236 s each on 16 vCPUs (AMD EPYC, Intel Xeon)."]}